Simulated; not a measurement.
{"subject": "Diffusion of Mo along the Σ5 (210)[001] symmetric tilt boundary of Ir (fcc)", "series": ["Solutes and the host's own atoms diffusing along the Σ5 (210)[001] symmetric tilt boundary of Ir (fcc), in which the moving element changes", "Diffusion of Mo along grain boundaries of Ir (fcc), in which the boundary changes", "Diffusion of Mo along the Σ5 (210)[001] symmetric tilt boundary of metals, in which the host changes"], "method": "Plane-wave PAW r²SCAN, at a cutoff of 570 eV, with no spin–orbit coupling, zero-point energy, tunnelling or entropy. The periodic cell has 150 sites and one defect, 8.6 Å from its images. Its size is fixed, as are the atoms at its second boundary, 13.3 Å away. The perfect crystal's cell has 108 sites, and meshes that are about as dense. A learned potential proposed the defect's forms and the hops between them, some of several atoms at once, within about 4.5 Å of the boundary. An optimiser of ours then relaxed on r²SCAN's forces the forms that might be lowest, and the forms and saddles of the lowest routes, aiming at 0.03 eV/Å, on 5 k-points and with a Gaussian smearing of 0.25 eV. Those runs had no spin. It passed by those of the host's hops that the potential, corrected by the case's DFT results, put about 0.3 eV or more under their route's top. For some lesser hop it found only a path that stays under the route's top, and no saddle. Hops in which atoms pass from site to site in a ring round the cell were left out. Each relaxed hop was traced from end to end, in steps that move no atom by more than about 1 Å, so a short one may have no points but its ends and its top. No frequencies were calculated. Each energy is a single point on 25 k-points, with a search for lower electronic states, extrapolated from a smearing of 0.15 eV. There the program solves a few k-points and interpolates to the rest, and the search's trials take a coarser mesh. The other methods are such single points on r²SCAN's deciding structures, on 25 k-points, scaled to their own volume of Ir: PBEsol (330 eV, lengths × 0.9959) and RPBE (330 eV, lengths × 1.011). Lengths, charges and moments are r²SCAN's. A route is a chain of hops that carries Mo on without end, at least partly along the named direction, and its migration barrier is its highest point over that defect's lowest form. A guest and its vacancy or extra atom travel together, within about half the cell's width, so routes on which they part are left out. Each activation energy counts from the lowest state in its own cell, so where the boundary binds the mover it can have a higher one than the crystal and still carry more. An activation energy adds the cost of forming that defect from the lowest state of Mo in the same cell, with the host's atoms taken from or given to the perfect crystal.", "known_errors": "In random cases without a gap, a second search, twice as hard and on another potential, changed the easiest direction's value by 0.03 eV on average (2% of the mean value), and by over 0.1 eV in 4 of 32, and the other direction's by 0.02 eV on average (1% of the mean value), and by over 0.1 eV in 3 of 32. In tests, mostly of metals' grain boundaries, a new search in a cell of about twice the area changed the easiest direction's value by 0.15 eV on average (8% of the mean value), and by over 0.1 eV in 7 of 12, and the other direction's by 0.13 eV on average (6% of the mean value), and by over 0.1 eV in 3 of 11. One ordered boundary or interface at 0 K isn't a real one, which is more disordered and has many routes.", "lab_check": "This sort missed its lab check, of activation energies in metals. Differences between guests in one metal were off by 0.41 eV, or 148% of their measured size. Differences between metals' self-diffusion were off by 0.50 eV, or 54% of their measured size. Most guests' measurements are of the triple product, which includes segregation, and were compared with the route's top over the guest in the perfect crystal. The median of three of our higher-energy boundaries stood for a polycrystal. Each was taken in its easiest direction, though a real polycrystal needs the harder ones too.", "clean_boundary": {"method": "r²SCAN", "crystal": "fcc", "sigma": 5, "disorientation_deg": 36.87, "energy_J_m2": 1.634, "excess_volume_A": 0.4, "work_of_separation_J_m2": 5.07, "roomiest_hole_radius_A": 2.25, "roomiest_hole_radius_in_the_bulk_A": 1.92, "repeat_in_coincidence_cells": 1, "found_by": "A search of 5,099 trials on interatomic potentials, ranked by the learned PET-MAD, varied the grains' slide, the boundary's number of atoms and its repeat, at the crystal's composition. r²SCAN relaxed the lowest candidates, and this is the lowest of those that ended soundly, or the simplest that ties with it."}, "in_the_perfect_crystal": [{"defect": "Mo on a site", "searched": {"PET-MAD": {"starts": 5, "forms": 1}, "r²SCAN": {"forms": 1}}, "forms": [{"form": "A", "Mo": {"neighbours_A": {"Ir": [2.7, 2.7, 2.7, 2.7, 2.7, 2.7, 2.7, 2.7, 2.7, 2.7, 2.7, 2.71]}, "next_atom_beyond_those_A": 3.84, "Voronoi_volume_A3": 14.0, "from_the_nearest_Ir_site_A": 0.0, "Bader_charge_e": 1.23}, "over_the_lowest_form_eV": {"r²SCAN": 0.0}}], "lowest_form_over_the_lowest_state_of_Mo_here_eV": {"r²SCAN": 0.0, "PBEsol": 0.0, "RPBE": 0.0}}, {"defect": "Mo in place of Ir, with one Ir vacancy", "searched": {"PET-MAD": {"starts": 20, "forms": 6, "paths": 12}, "r²SCAN": {"forms": 4, "paths": 2}}, "forms": [{"form": "A", "Mo": {"neighbours_A": {"Ir": [2.68, 2.68, 2.68, 2.68, 2.71, 2.71, 2.71, 2.72, 2.72, 2.72, 2.72, 2.76]}, "next_atom_beyond_those_A": 3.82, "Voronoi_volume_A3": 14.0, "from_the_nearest_Ir_site_A": 0.04, "Bader_charge_e": 1.24}, "emptiest_Ir_site_before_it_was_emptied": {"neighbours_A": {"Ir": [2.72, 2.72, 2.72, 2.72, 2.72, 2.72, 2.72, 2.72, 2.72, 2.72, 2.72, 2.72]}, "next_atom_beyond_those_A": 3.84, "Voronoi_volume_A3": 14.2}, "nearest_atom_to_that_site_now_A": 2.68, "Mo_to_that_A": 5.39, "over_the_lowest_form_eV": {"r²SCAN": 0.0}}, {"form": "B", "Mo": {"neighbours_A": {"Ir": [2.7, 2.7, 2.7, 2.7, 2.7, 2.7, 2.7, 2.71, 2.71, 2.71, 2.71, 2.71]}, "next_atom_beyond_those_A": 3.84, "Voronoi_volume_A3": 14.0, "from_the_nearest_Ir_site_A": 0.0, "Bader_charge_e": 1.23}, "emptiest_Ir_site_before_it_was_emptied": {"neighbours_A": {"Ir": [2.72, 2.72, 2.72, 2.72, 2.72, 2.72, 2.72, 2.72, 2.72, 2.72, 2.72, 2.72]}, "next_atom_beyond_those_A": 3.84, "Voronoi_volume_A3": 14.2}, "nearest_atom_to_that_site_now_A": 2.66, "Mo_to_that_A": 7.19, "over_the_lowest_form_eV": {"r²SCAN": 0.05}}, {"form": "C", "Mo": {"neighbours_A": {"Ir": [2.66, 2.66, 2.66, 2.66, 2.69, 2.69, 2.71, 2.73, 2.73, 2.73, 2.73]}, "next_atom_beyond_those_A": 3.77, "Voronoi_volume_A3": 15.0, "from_the_nearest_Ir_site_A": 0.05, "Bader_charge_e": 1.23}, "emptiest_Ir_site_before_it_was_emptied": {"neighbours_A": {"Ir": [2.72, 2.72, 2.72, 2.72, 2.72, 2.72, 2.72, 2.72, 2.72, 2.72, 2.72, 2.72]}, "next_atom_beyond_those_A": 3.84, "Voronoi_volume_A3": 14.2}, "nearest_atom_to_that_site_now_A": 2.67, "Mo_to_that_A": 2.67, "over_the_lowest_form_eV": {"r²SCAN": 0.25}}], "lowest_form_over_the_lowest_state_of_Mo_here_eV": {"r²SCAN": 1.59, "PBEsol": 1.84, "RPBE": 1.51}, "main_hops": [{"hop": 1, "between_forms": ["C", "C"], "atoms_that_move_A": [["Mo", 2.61]], "Mo_at_the_top": {"neighbours_A": {"Ir": [2.46, 2.46, 2.46, 2.46, 2.94, 2.95, 2.95, 2.95]}, "next_atom_beyond_those_A": 3.58, "Voronoi_volume_A3": 17.7, "Bader_charge_e": 1.22, "moment_muB": 0.59}, "top_over_its_two_ends_eV": {"r²SCAN": [2.79, 2.79]}, "top_over_the_lowest_form_eV": {"r²SCAN": 3.04}}], "lowest_route_in_any_direction": {"hops_in_a_repeat": 5, "repeat_A": 2.72, "highest_hop": 1, "migration_barrier_eV": {"r²SCAN": 3.04, "PBEsol": 3.13, "RPBE": 2.86}}}, {"defect": "Mo as an interstitial, or on a site beside an interstitial Ir atom", "not_calculated": "The learned potential put this defect's forms, and any routes that it found, over 1 eV above another's."}], "at_the_boundary": [{"defect": "Mo on a site", "searched": {"PET-MAD": {"starts": 26, "forms": 10}, "r²SCAN": {"forms": 5}}, "forms": [{"form": "A", "Mo": {"height_A": 2.67, "neighbours_A": {"Ir": [2.59, 2.59, 2.69, 2.69, 2.71, 2.72, 2.75, 2.75, 2.75, 2.75, 2.78, 2.84]}, "next_atom_beyond_those_A": 3.75, "Voronoi_volume_A3": 14.1, "from_the_nearest_Ir_site_A": 0.08, "Bader_charge_e": 1.23}, "over_the_lowest_form_eV": {"r²SCAN": 0.0}}], "lowest_form_over_the_lowest_state_of_Mo_here_eV": {"r²SCAN": 0.0, "PBEsol": 0.0, "RPBE": 0.0}}, {"defect": "Mo in place of Ir, with one Ir vacancy", "searched": {"PET-MAD": {"starts": 224, "forms": 223, "paths": 751}, "r²SCAN": {"forms": 39, "paths": 17, "further_tops_looked_at": 9}}, "forms": [{"form": "A", "Mo": {"height_A": 2.64, "neighbours_A": {"Ir": [2.57, 2.6, 2.66, 2.68, 2.69, 2.73, 2.75, 2.77, 2.77, 2.79, 2.8, 2.81]}, "next_atom_beyond_those_A": 3.72, "Voronoi_volume_A3": 14.2, "from_the_nearest_Ir_site_A": 0.12, "Bader_charge_e": 1.24}, "emptiest_Ir_site_before_it_was_emptied": {"height_A": 1.17, "neighbours_A": {"Ir": [2.41, 2.62, 2.62, 2.62, 2.64, 2.69, 2.69, 2.83, 2.85, 2.85]}, "next_atom_beyond_those_A": 3.68, "Voronoi_volume_A3": 14.9}, "nearest_atom_to_that_site_now_A": 2.21, "Mo_to_that_A": 5.35, "over_the_lowest_form_eV": {"r²SCAN": 0.0}}, {"form": "B", "Mo": {"height_A": 4.4, "neighbours_A": {"Ir": [2.65, 2.69, 2.69, 2.69, 2.7, 2.71, 2.72, 2.72, 2.73, 2.74, 2.75, 2.78]}, "next_atom_beyond_those_A": 3.64, "Voronoi_volume_A3": 14.1, "from_the_nearest_Ir_site_A": 0.06, "Bader_charge_e": 1.25}, "emptiest_Ir_site_before_it_was_emptied": {"height_A": 1.17, "neighbours_A": {"Ir": [2.41, 2.62, 2.62, 2.62, 2.64, 2.69, 2.69, 2.83, 2.85, 2.85]}, "next_atom_beyond_those_A": 3.68, "Voronoi_volume_A3": 14.9}, "nearest_atom_to_that_site_now_A": 2.21, "Mo_to_that_A": 5.26, "over_the_lowest_form_eV": {"r²SCAN": 0.03}}, {"form": "C", "Mo": {"height_A": 1.84, "neighbours_A": {"Ir": [2.64, 2.67, 2.69, 2.7, 2.71, 2.72, 2.73, 2.73, 2.78, 2.81]}, "next_atom_beyond_those_A": 3.58, "Voronoi_volume_A3": 16.5, "from_the_nearest_Ir_site_A": 0.07, "Bader_charge_e": 1.21}, "emptiest_Ir_site_before_it_was_emptied": {"height_A": 1.23, "neighbours_A": {"Ir": [2.41, 2.62, 2.62, 2.63, 2.64, 2.69, 2.69, 2.81, 2.87, 2.87]}, "next_atom_beyond_those_A": 3.68, "Voronoi_volume_A3": 15.0}, "nearest_atom_to_that_site_now_A": 2.2, "Mo_to_that_A": 2.64, "over_the_lowest_form_eV": {"r²SCAN": 0.33}}, {"form": "D", "Mo": {"height_A": 1.77, "neighbours_A": {"Ir": [2.62, 2.63, 2.7, 2.72, 2.72, 2.75, 2.75, 2.76, 2.8, 2.8]}, "next_atom_beyond_those_A": 3.57, "Voronoi_volume_A3": 16.3, "from_the_nearest_Ir_site_A": 0.08, "Bader_charge_e": 1.21}, "emptiest_Ir_site_before_it_was_emptied": {"height_A": 1.17, "neighbours_A": {"Ir": [2.41, 2.62, 2.62, 2.62, 2.64, 2.69, 2.69, 2.83, 2.85, 2.85]}, "next_atom_beyond_those_A": 3.68, "Voronoi_volume_A3": 14.9}, "nearest_atom_to_that_site_now_A": 2.2, "Mo_to_that_A": 2.57, "over_the_lowest_form_eV": {"r²SCAN": 0.38}}, {"form": "E", "Mo": {"height_A": 1.78, "neighbours_A": {"Ir": [2.62, 2.68, 2.68, 2.73, 2.73, 2.73, 2.75, 2.76, 2.76, 2.78, 2.84]}, "next_atom_beyond_those_A": 3.58, "Voronoi_volume_A3": 15.4, "from_the_nearest_Ir_site_A": 0.12, "Bader_charge_e": 1.21}, "emptiest_Ir_site_before_it_was_emptied": {"height_A": 1.17, "neighbours_A": {"Ir": [2.41, 2.62, 2.62, 2.62, 2.64, 2.69, 2.69, 2.83, 2.85, 2.85]}, "next_atom_beyond_those_A": 3.68, "Voronoi_volume_A3": 14.9}, "nearest_atom_to_that_site_now_A": 2.22, "Mo_to_that_A": 3.94, "over_the_lowest_form_eV": {"r²SCAN": 0.39}}, {"form": "F", "Mo": {"height_A": 1.79, "neighbours_A": {"Ir": [2.6, 2.65, 2.7, 2.73, 2.73, 2.74, 2.75, 2.76, 2.77, 2.78, 2.79]}, "next_atom_beyond_those_A": 3.64, "Voronoi_volume_A3": 15.4, "from_the_nearest_Ir_site_A": 0.06, "Bader_charge_e": 1.2}, "emptiest_Ir_site_before_it_was_emptied": {"height_A": 1.17, "neighbours_A": {"Ir": [2.41, 2.62, 2.62, 2.62, 2.64, 2.69, 2.69, 2.83, 2.85, 2.85]}, "next_atom_beyond_those_A": 3.68, "Voronoi_volume_A3": 14.9}, "nearest_atom_to_that_site_now_A": 2.21, "Mo_to_that_A": 4.63, "over_the_lowest_form_eV": {"r²SCAN": 0.42}}, {"form": "G", "Mo": {"height_A": 1.18, "neighbours_A": {"Ir": [2.4, 2.5, 2.5, 2.62, 2.76, 2.76, 2.78, 2.78, 2.9]}, "next_atom_beyond_those_A": 3.59, "Voronoi_volume_A3": 16.1, "from_the_nearest_Ir_site_A": 0.14, "Bader_charge_e": 1.21}, "emptiest_Ir_site_before_it_was_emptied": {"height_A": 1.84, "neighbours_A": {"Ir": [2.62, 2.69, 2.69, 2.74, 2.74, 2.74, 2.75, 2.77, 2.77, 2.8, 2.8]}, "next_atom_beyond_those_A": 3.74, "Voronoi_volume_A3": 15.5}, "nearest_atom_to_that_site_now_A": 2.48, "Mo_to_that_A": 2.48, "over_the_lowest_form_eV": {"r²SCAN": 0.82}}, {"form": "H", "Mo": {"height_A": 1.83, "neighbours_A": {"Ir": [2.63, 2.63, 2.63, 2.73, 2.73, 2.75, 2.75, 2.78, 2.78, 2.8, 2.8]}, "next_atom_beyond_those_A": 3.86, "Voronoi_volume_A3": 15.6, "from_the_nearest_Ir_site_A": 0.07, "Bader_charge_e": 1.21}, "emptiest_Ir_site_before_it_was_emptied": {"height_A": 1.84, "neighbours_A": {"Ir": [2.62, 2.69, 2.69, 2.74, 2.74, 2.74, 2.75, 2.77, 2.77, 2.8, 2.8]}, "next_atom_beyond_those_A": 3.74, "Voronoi_volume_A3": 15.5}, "nearest_atom_to_that_site_now_A": 2.52, "Mo_to_that_A": 3.67, "over_the_lowest_form_eV": {"r²SCAN": 0.84}}, {"form": "I", "Mo": {"height_A": 1.26, "neighbours_A": {"Ir": [2.39, 2.53, 2.56, 2.59, 2.63, 2.65, 2.85, 2.88, 2.89]}, "next_atom_beyond_those_A": 3.65, "Voronoi_volume_A3": 16.5, "from_the_nearest_Ir_site_A": 0.03, "Bader_charge_e": 1.21}, "emptiest_Ir_site_before_it_was_emptied": {"height_A": 1.9, "neighbours_A": {"Ir": [2.63, 2.69, 2.69, 2.73, 2.74, 2.74, 2.75, 2.77, 2.77, 2.8, 2.8]}, "next_atom_beyond_those_A": 3.74, "Voronoi_volume_A3": 15.5}, "nearest_atom_to_that_site_now_A": 2.51, "Mo_to_that_A": 2.68, "over_the_lowest_form_eV": {"r²SCAN": 0.85}}, {"form": "J", "Mo": {"height_A": 1.78, "neighbours_A": {"Ir": [2.65, 2.67, 2.69, 2.69, 2.7, 2.72, 2.73, 2.77, 2.8, 2.81]}, "next_atom_beyond_those_A": 3.55, "Voronoi_volume_A3": 16.4, "from_the_nearest_Ir_site_A": 0.09, "Bader_charge_e": 1.21}, "emptiest_Ir_site_before_it_was_emptied": {"height_A": 1.17, "neighbours_A": {"Ir": [2.41, 2.62, 2.62, 2.62, 2.64, 2.69, 2.69, 2.83, 2.85, 2.85]}, "next_atom_beyond_those_A": 3.68, "Voronoi_volume_A3": 14.9}, "nearest_atom_to_that_site_now_A": 1.89, "Mo_to_that_A": 2.61, "host_atoms_well_off_their_sites": 1, "over_the_lowest_form_eV": {"r²SCAN": 1.03}}], "lowest_form_over_the_lowest_state_of_Mo_here_eV": {"r²SCAN": 1.26, "PBEsol": 1.36, "RPBE": 1.15}, "main_hops": [{"hop": 1, "between_forms": ["I", "C"], "atoms_that_move_A": [["Mo", 2.64]], "Mo_at_the_top": {"height_A": 1.15, "neighbours_A": {"Ir": [2.42, 2.52, 2.57, 2.59, 2.81, 2.88]}, "next_atom_beyond_those_A": 3.24, "Voronoi_volume_A3": 18.4, "Bader_charge_e": 1.2}, "top_over_its_two_ends_eV": {"r²SCAN": [0.7, 1.22]}, "top_over_the_lowest_form_eV": {"r²SCAN": 1.55}}, {"hop": 2, "between_forms": ["one that isn't listed", "I"], "atoms_that_move_A": [["Ir", 2.76]], "Ir_at_the_top": {"height_A": 1.15, "neighbours_A": {"Ir": [2.44, 2.53, 2.59, 2.6, 2.8, 2.92]}, "next_atom_beyond_those_A": 3.13, "Voronoi_volume_A3": 18.6, "Bader_charge_e": -0.02}, "top_over_the_lowest_form_eV": {"r²SCAN": 1.62}}, {"hop": 3, "between_forms": ["one that isn't listed", "one that isn't listed"], "atoms_that_move_A": [["Ir", 2.04]], "Ir_at_the_top": {"height_A": 1.11, "neighbours_A": {"Ir": [2.45, 2.54, 2.59, 2.59, 2.83, 2.86]}, "next_atom_beyond_those_A": 3.19, "Voronoi_volume_A3": 18.7, "Bader_charge_e": 0.04}, "top_over_the_lowest_form_eV": {"r²SCAN": 1.66}}, {"hop": 4, "between_forms": ["H", "E"], "atoms_that_move_A": [["Ir", 2.75]], "Ir_at_the_top": {"height_A": 1.11, "neighbours_A": {"Ir": [2.46, 2.54, 2.59, 2.6, 2.74, 2.88]}, "next_atom_beyond_those_A": 3.16, "Voronoi_volume_A3": 18.6, "Bader_charge_e": 0.01}, "top_over_its_two_ends_eV": {"r²SCAN": [0.83, 1.28]}, "top_over_the_lowest_form_eV": {"r²SCAN": 1.67}}, {"hop": 5, "between_forms": ["G", "D"], "atoms_that_move_A": [["Mo", 2.43]], "Mo_at_the_top": {"height_A": 0.96, "neighbours_A": {"Ir": [2.46, 2.46, 2.46, 2.55, 2.55]}, "next_atom_beyond_those_A": 2.97, "Voronoi_volume_A3": 18.2, "Bader_charge_e": 1.19}, "top_over_its_two_ends_eV": {"r²SCAN": [1.06, 1.49]}, "top_over_the_lowest_form_eV": {"r²SCAN": 1.87}}, {"hop": 6, "between_forms": ["F", "J"], "atoms_that_move_A": [["Ir", 2.26], ["Ir", 1.89]], "Ir_at_the_top": {"height_A": 1.39, "neighbours_A": {"Ir": [2.49, 2.49, 2.52, 2.61, 2.63, 2.71, 2.99, 3.11]}, "next_atom_beyond_those_A": 3.43, "Voronoi_volume_A3": 16.8, "Bader_charge_e": 0.01}, "top_over_its_two_ends_eV": {"r²SCAN": [1.62, 1.0]}, "top_over_the_lowest_form_eV": {"r²SCAN": 2.04}}], "lowest_route_along_[001]": {"hops_in_a_repeat": 18, "repeat_A": {"[001]": 3.85, "[1-20]": 0.0}, "highest_hop": 4, "migration_barrier_eV": {"r²SCAN": 1.67, "PBEsol": 1.74, "RPBE": 1.55}}, "lowest_route_along_[1-20]": {"hops_in_a_repeat": 16, "repeat_A": {"[001]": 1.92, "[1-20]": 4.3}, "highest_hop": 6, "migration_barrier_eV": {"r²SCAN": 2.04, "PBEsol": 2.07, "RPBE": 1.89}}}, {"defect": "Mo as an interstitial, or on a site beside an interstitial Ir atom", "searched": {"PET-MAD": {"starts": 152, "forms": 37, "paths": 723}, "r²SCAN": {"forms": 9, "paths": 9, "further_tops_looked_at": 4}}, "forms": [{"form": "A", "Mo": {"height_A": 2.7, "neighbours_A": {"Ir": [2.68, 2.69, 2.7, 2.76, 2.76, 2.78, 2.78, 2.78, 2.78, 2.79, 2.81, 2.94, 3.01]}, "next_atom_beyond_those_A": 3.73, "Voronoi_volume_A3": 14.8, "from_the_nearest_Ir_site_A": 0.12, "Bader_charge_e": 1.22}, "Ir_atom_farthest_off_a_site": {"height_A": 0.15, "neighbours_A": {"Ir": [2.39, 2.45, 2.53, 2.53, 2.56, 2.56, 2.62, 2.76, 2.76], "Mo": [2.94]}, "next_atom_beyond_those_A": 3.38, "Voronoi_volume_A3": 13.2, "from_the_nearest_Ir_site_A": 2.05}, "Mo_to_that_A": 2.94, "host_atoms_well_off_their_sites": 1, "over_the_lowest_form_eV": {"r²SCAN": 0.0}}, {"form": "B", "Mo": {"height_A": 2.63, "neighbours_A": {"Ir": [2.68, 2.68, 2.7, 2.76, 2.76, 2.77, 2.77, 2.78, 2.78, 2.79, 2.82, 2.95, 3.0]}, "next_atom_beyond_those_A": 3.73, "Voronoi_volume_A3": 14.8, "from_the_nearest_Ir_site_A": 0.12, "Bader_charge_e": 1.22}, "Ir_atom_farthest_off_a_site": {"height_A": 0.08, "neighbours_A": {"Ir": [2.39, 2.45, 2.53, 2.53, 2.55, 2.55, 2.61, 2.75, 2.75], "Mo": [2.95]}, "next_atom_beyond_those_A": 3.36, "Voronoi_volume_A3": 13.2, "from_the_nearest_Ir_site_A": 2.05}, "Mo_to_that_A": 2.95, "host_atoms_well_off_their_sites": 1, "over_the_lowest_form_eV": {"r²SCAN": 0.05}}, {"form": "C", "Mo": {"height_A": 0.0, "neighbours_A": {"Ir": [2.75, 2.75, 2.76, 2.77, 2.79, 2.86, 2.88, 2.88, 2.9, 2.98, 3.01, 3.02, 3.04]}, "next_atom_beyond_those_A": 3.74, "Voronoi_volume_A3": 16.8, "from_the_nearest_Ir_site_A": 0.11, "Bader_charge_e": 1.16}, "Ir_atom_farthest_off_a_site": {"height_A": 0.11, "neighbours_A": {"Ir": [2.39, 2.43, 2.51, 2.52, 2.53, 2.56, 2.6, 2.77], "Mo": [2.75]}, "next_atom_beyond_those_A": 3.05, "Voronoi_volume_A3": 13.1, "from_the_nearest_Ir_site_A": 2.1}, "Mo_to_that_A": 2.75, "host_atoms_well_off_their_sites": 1, "over_the_lowest_form_eV": {"r²SCAN": 0.45}}, {"form": "D", "Mo": {"height_A": 0.22, "neighbours_A": {"Ir": [2.35, 2.45, 2.51, 2.51, 2.53, 2.58, 2.58, 2.81, 2.81, 2.89]}, "next_atom_beyond_those_A": 3.4, "Voronoi_volume_A3": 13.0, "from_the_nearest_Ir_site_A": 2.04, "Bader_charge_e": 1.14}, "over_the_lowest_form_eV": {"r²SCAN": 0.7}}, {"form": "E", "Mo": {"height_A": 0.03, "neighbours_A": {"Ir": [2.25, 2.39, 2.39, 2.51, 2.51]}, "next_atom_beyond_those_A": 2.79, "Voronoi_volume_A3": 14.8, "from_the_nearest_Ir_site_A": 1.26, "Bader_charge_e": 1.19}, "host_atoms_well_off_their_sites": 1, "over_the_lowest_form_eV": {"r²SCAN": 1.16}}], "lowest_form_over_the_lowest_state_of_Mo_here_eV": {"r²SCAN": 1.92, "PBEsol": 1.91, "RPBE": 1.71}, "main_hops": [{"hop": 1, "between_forms": ["C", "E"], "atoms_that_move_A": [["Ir", 1.88], ["Mo", 1.16]], "Mo_at_the_top": {"height_A": 0.03, "neighbours_A": {"Ir": [2.51, 2.58, 2.59, 2.62, 2.64, 2.86, 2.9, 2.99, 3.0, 3.09, 3.15]}, "next_atom_beyond_those_A": 3.42, "Voronoi_volume_A3": 16.2, "Bader_charge_e": 1.19}, "top_over_its_two_ends_eV": {"r²SCAN": [1.04, 0.33]}, "top_over_the_lowest_form_eV": {"r²SCAN": 1.49}}, {"hop": 2, "between_forms": ["C", "C"], "atoms_that_move_A": [["Ir", 2.18], ["Ir", 2.18]], "Ir_at_the_top": {"height_A": 0.56, "neighbours_A": {"Ir": [2.42, 2.45, 2.53, 2.58, 2.59, 2.69, 2.74], "Mo": [2.79]}, "next_atom_beyond_those_A": 3.13, "Voronoi_volume_A3": 14.8, "Bader_charge_e": -0.1}, "top_over_its_two_ends_eV": {"r²SCAN": [1.05, 1.05]}, "top_over_the_lowest_form_eV": {"r²SCAN": 1.49}}, {"hop": 3, "between_forms": ["D", "C"], "atoms_that_move_A": [["Ir", 2.61], ["Mo", 2.42]], "Mo_at_the_top": {"height_A": 0.04, "neighbours_A": {"Ir": [2.31, 2.46, 2.46, 2.57, 2.58, 2.8, 2.81, 2.9, 2.9]}, "next_atom_beyond_those_A": 3.33, "Voronoi_volume_A3": 14.8, "Bader_charge_e": 1.18}, "top_over_its_two_ends_eV": {"r²SCAN": [1.12, 1.37]}, "top_over_the_lowest_form_eV": {"r²SCAN": 1.82}}], "lowest_route_along_[001]": {"hops_in_a_repeat": 4, "repeat_A": {"[001]": 3.84, "[1-20]": 0.0}, "highest_hop": 2, "migration_barrier_eV": {"r²SCAN": 1.49, "PBEsol": 1.51, "RPBE": 1.39}}, "lowest_route_along_[1-20]": {"hops_in_a_repeat": 4, "repeat_A": {"[001]": 1.92, "[1-20]": 4.3}, "highest_hop": 3, "migration_barrier_eV": {"r²SCAN": 1.82, "PBEsol": 1.92, "RPBE": 1.68}}}], "result": {"in the perfect crystal": {"carried_in_r²SCAN_by": "Mo in place of Ir, with one Ir vacancy", "activation_energy_eV": {"r²SCAN": 4.63, "PBEsol": 4.96, "RPBE": 4.37}}, "along [001]": {"carried_in_r²SCAN_by": "Mo in place of Ir, with one Ir vacancy", "activation_energy_eV": {"r²SCAN": 2.94, "PBEsol": 3.1, "RPBE": 2.7}}, "along [1-20]": {"carried_in_r²SCAN_by": "Mo in place of Ir, with one Ir vacancy", "activation_energy_eV": {"r²SCAN": 3.3, "PBEsol": 3.43, "RPBE": 3.04}}, "segregation_energy_eV_negative_if_bound": {"r²SCAN": -0.09, "PBEsol": -0.1, "RPBE": -0.08}, "easiest_top_over_the_lowest_state_in_the_perfect_crystal_eV": {"r²SCAN": 2.84, "PBEsol": 3.01, "RPBE": 2.62}, "easiest_direction_less_the_perfect_crystal_eV": {"r²SCAN": -1.7, "PBEsol": -1.86, "RPBE": -1.67}, "agreement": "The methods agree on the sign. In r²SCAN, PBEsol and RPBE the activation energy is lower along the boundary. They span 0.19 eV, or 10% of the largest.", "with_the_segregation_energy_counted": {"about": "That difference plus the segregation energy is the change in the activation energy of the flux of Mo, while it's dilute and in equilibrium with the perfect crystal. A strongly bound one soon fills its sites, and then gains less.", "easiest_direction_less_the_perfect_crystal_eV": {"r²SCAN": -1.79, "PBEsol": -1.95, "RPBE": -1.75}, "agreement": "The methods agree on the sign. In r²SCAN, PBEsol and RPBE that flux has a lower activation energy along the boundary. They span 0.20 eV, or 10% of the largest."}, "log10_rates": {"about": "The common logarithm of (kT/h) exp(−E/kT), per second, with that activation energy as E. The prefactor is assumed, and entropies and correlation are left out, so it may be off by a few powers of ten.", "at_100_C": {"easiest direction": {"r²SCAN": -26.8, "PBEsol": -29.0, "RPBE": -23.6, "spread": 5.4}, "perfect crystal": {"r²SCAN": -49.6, "PBEsol": -54.1, "RPBE": -46.1, "spread": 8.0}}, "at_400_C": {"easiest direction": {"r²SCAN": -8.9, "PBEsol": -10.1, "RPBE": -7.1, "spread": 3.0}, "perfect crystal": {"r²SCAN": -21.5, "PBEsol": -24.0, "RPBE": -19.6, "spread": 4.4}}}}, "structures": {"of": "Mo in place of Ir, with one Ir vacancy, at the boundary, relaxed in r²SCAN", "cell_A": [[9.6125, 4.2988, 0.0], [0.0, 8.5976, 0.0], [0.0, 0.0, 26.6006]], "boundary_at_z_A": 13.3, "symbols": "Ir Ir Ir Ir Ir Ir Ir Ir Ir Ir Ir Ir Ir Ir Ir Ir Ir Ir Ir Ir Ir Ir Ir Ir Ir Ir Ir Ir Ir Ir Ir Ir Ir Ir Ir Ir Ir Ir Ir Ir Ir Ir Ir Ir Ir Ir Ir Ir Ir Ir Ir Ir Ir Ir Ir Ir Ir Ir Ir Ir Ir Ir Ir Ir Ir Ir Ir Ir Ir Ir Ir Ir Ir Ir Ir Ir Ir Ir Ir Ir Ir Ir Ir Ir Ir Ir Ir Ir Ir Ir Ir Ir Ir Ir Ir Ir Ir Ir Ir Ir Ir Ir Ir Ir Ir Ir Ir Ir Ir Ir Ir Ir Ir Ir Ir Ir Ir Ir Ir Ir Ir Ir Ir Ir Ir Ir Ir Ir Ir Ir Ir Ir Ir Ir Ir Ir Ir Ir Ir Ir Ir Ir Ir Ir Ir Ir Ir Ir Mo", "lowest_form_A": [[3.84, 0.48, 1.17], [3.84, 3.02, 1.84], [3.84, 3.0, 24.7], [3.84, 0.45, 25.37], [1.92, 2.21, 26.58], [5.77, 4.78, 1.17], [5.77, 7.32, 1.84], [5.77, 7.3, 24.7], [5.77, 4.75, 25.37], [3.84, 6.51, 26.58], [7.69, 9.08, 1.17], [7.69, 11.62, 1.84], [7.69, 11.59, 24.7], [7.69, 9.05, 25.37], [5.77, 10.81, 26.58], [9.61, 4.78, 1.17], [9.61, 7.32, 1.84], [9.61, 7.3, 24.7], [9.61, 4.75, 25.37], [7.69, 6.51, 26.58], [11.54, 9.08, 1.17], [11.54, 11.62, 1.84], [11.54, 11.59, 24.7], [11.54, 9.05, 25.37], [9.61, 10.81, 26.58], [1.92, 1.3, 2.76], [1.92, 3.86, 3.65], [3.84, 2.16, 4.46], [1.92, 0.44, 5.34], [1.92, 3.02, 6.25], [3.84, 1.31, 7.03], [3.85, 3.9, 7.93], [1.91, 2.18, 8.81], [3.84, 0.48, 9.61], [3.84, 3.03, 10.5], [1.92, 1.31, 11.41], [1.94, 3.86, 12.07], [3.83, 2.11, 13.27], [1.89, 3.83, 14.47], [1.92, 1.3, 15.14], [3.83, 0.46, 16.92], [1.92, 2.16, 17.73], [3.85, 3.86, 18.6], [3.83, 1.29, 19.49], [1.92, 3.0, 20.29], [1.92, 0.41, 21.2], [3.84, 2.14, 22.07], [1.92, 3.84, 22.88], [1.92, 1.28, 23.78], [3.85, 5.6, 2.76], [3.85, 8.16, 3.66], [5.77, 6.46, 4.46], [3.85, 4.74, 5.34], [3.85, 7.32, 6.25], [5.77, 5.61, 7.02], [5.77, 8.2, 7.95], [3.86, 6.48, 8.81], [5.77, 4.78, 9.61], [5.8, 7.33, 10.57], [3.84, 5.61, 11.41], [3.84, 8.16, 12.08], [5.78, 6.41, 13.28], [3.87, 8.15, 14.47], [3.85, 5.59, 15.13], [5.81, 7.31, 15.96], [5.76, 4.74, 16.92], [3.86, 6.43, 17.74], [5.77, 8.17, 18.58], [5.77, 5.58, 19.5], [3.85, 7.3, 20.29], [3.85, 4.71, 21.22], [5.77, 6.44, 22.07], [3.84, 8.14, 22.88], [3.85, 5.57, 23.78], [5.77, 9.9, 2.76], [5.77, 12.46, 3.66], [7.69, 10.75, 4.47], [5.77, 9.03, 5.35], [5.77, 11.62, 6.25], [7.69, 9.9, 7.06], [7.69, 12.5, 7.93], [5.77, 10.76, 8.82], [7.69, 9.06, 9.69], [7.69, 11.62, 10.51], [5.78, 9.91, 11.47], [5.76, 12.46, 12.06], [7.69, 10.71, 13.3], [5.78, 12.45, 14.46], [5.76, 9.88, 15.13], [7.68, 11.58, 16.01], [7.69, 9.03, 16.85], [5.76, 10.74, 17.72], [7.69, 12.46, 18.6], [7.7, 9.87, 19.5], [5.76, 11.58, 20.29], [5.76, 9.01, 21.19], [7.69, 10.72, 22.06], [5.77, 12.43, 22.88], [5.77, 9.87, 23.78], [7.69, 5.6, 2.76], [7.69, 8.16, 3.66], [9.61, 6.46, 4.46], [7.69, 4.73, 5.34], [7.69, 7.32, 6.26], [9.61, 5.61, 7.02], [9.61, 8.19, 7.95], [7.69, 6.48, 8.83], [9.61, 4.78, 9.61], [9.59, 7.33, 10.57], [7.69, 5.63, 11.46], [7.69, 8.16, 12.26], [9.61, 6.4, 13.27], [7.7, 5.6, 15.15], [9.56, 7.32, 15.95], [9.61, 4.75, 16.92], [7.7, 6.47, 17.7], [9.61, 8.17, 18.58], [9.6, 5.58, 19.52], [7.69, 7.3, 20.28], [7.69, 4.71, 21.19], [9.61, 6.43, 22.08], [7.69, 8.13, 22.89], [7.69, 5.57, 23.78], [9.61, 9.9, 2.76], [9.61, 12.46, 3.66], [11.54, 10.76, 4.46], [9.61, 9.03, 5.35], [9.61, 11.62, 6.25], [11.54, 9.91, 7.03], [11.53, 12.49, 7.93], [9.61, 10.76, 8.82], [11.54, 9.08, 9.61], [11.54, 11.63, 10.51], [9.61, 9.91, 11.47], [9.62, 12.47, 12.08], [11.55, 10.7, 13.27], [9.6, 12.41, 14.47], [9.62, 9.88, 15.15], [11.54, 11.6, 16.03], [11.55, 9.04, 16.92], [9.6, 10.75, 17.73], [11.54, 12.46, 18.61], [11.55, 9.88, 19.49], [9.62, 11.59, 20.29], [9.62, 9.01, 21.19], [11.54, 10.73, 22.07], [9.61, 12.43, 22.89], [9.61, 9.87, 23.78], [3.86, 2.97, 15.94]], "top_of_the_easiest_route_A": [[3.84, 0.48, 1.17], [3.84, 3.02, 1.84], [3.84, 3.0, 24.7], [3.84, 0.45, 25.37], [1.92, 2.21, 26.58], [5.77, 4.78, 1.17], [5.77, 7.32, 1.84], [5.77, 7.3, 24.7], [5.77, 4.75, 25.37], [3.84, 6.51, 26.58], [7.69, 9.08, 1.17], [7.69, 11.62, 1.84], [7.69, 11.59, 24.7], [7.69, 9.05, 25.37], [5.77, 10.81, 26.58], [9.61, 4.78, 1.17], [9.61, 7.32, 1.84], [9.61, 7.3, 24.7], [9.61, 4.75, 25.37], [7.69, 6.51, 26.58], [11.54, 9.08, 1.17], [11.54, 11.62, 1.84], [11.54, 11.59, 24.7], [11.54, 9.05, 25.37], [9.61, 10.81, 26.58], [1.93, 1.3, 2.76], [1.93, 3.86, 3.65], [3.86, 2.16, 4.47], [1.94, 0.44, 5.35], [1.95, 3.02, 6.22], [3.86, 1.31, 7.05], [3.87, 3.89, 7.93], [1.96, 2.15, 8.86], [3.88, 0.45, 9.68], [3.87, 3.02, 10.53], [1.95, 3.87, 12.08], [3.91, 2.3, 13.17], [1.87, 3.83, 14.48], [3.78, 2.98, 15.99], [3.8, 0.44, 16.9], [1.88, 2.13, 17.73], [3.82, 3.86, 18.61], [3.82, 1.28, 19.49], [1.9, 2.99, 20.3], [1.91, 0.41, 21.2], [3.83, 2.13, 22.08], [1.91, 3.83, 22.88], [1.92, 1.28, 23.79], [3.85, 5.6, 2.76], [3.86, 8.16, 3.65], [5.78, 6.46, 4.46], [3.86, 4.74, 5.33], [3.87, 7.32, 6.25], [5.79, 5.61, 7.02], [5.8, 8.19, 7.92], [3.87, 6.47, 8.82], [5.8, 4.79, 9.6], [5.81, 7.32, 10.52], [3.88, 5.63, 11.43], [3.92, 8.14, 12.17], [5.82, 6.36, 13.26], [3.1, 8.78, 14.41], [3.84, 5.59, 15.16], [5.71, 7.29, 15.98], [5.74, 4.74, 16.93], [3.83, 6.44, 17.72], [5.74, 8.16, 18.6], [5.75, 5.58, 19.52], [3.82, 7.29, 20.29], [3.83, 4.7, 21.2], [5.76, 6.43, 22.08], [3.83, 8.13, 22.89], [3.84, 5.57, 23.78], [5.77, 9.9, 2.76], [5.78, 12.46, 3.65], [7.7, 10.76, 4.46], [5.78, 9.03, 5.34], [5.79, 11.61, 6.25], [7.72, 9.91, 7.02], [7.71, 12.48, 7.92], [5.79, 10.77, 8.8], [7.72, 9.09, 9.61], [7.74, 11.64, 10.48], [5.83, 9.9, 11.43], [5.85, 12.46, 12.05], [7.7, 10.7, 13.32], [5.75, 12.47, 14.47], [5.67, 9.87, 15.11], [7.65, 11.59, 16.02], [7.66, 9.03, 16.93], [5.74, 10.72, 17.73], [7.67, 12.46, 18.62], [7.67, 9.87, 19.52], [5.75, 11.58, 20.28], [5.75, 9.01, 21.2], [7.68, 10.73, 22.08], [5.76, 12.43, 22.89], [5.76, 9.87, 23.78], [7.7, 5.6, 2.75], [7.7, 8.16, 3.65], [9.62, 6.46, 4.46], [7.71, 4.73, 5.34], [7.71, 7.32, 6.24], [9.64, 5.62, 7.03], [9.64, 8.19, 7.94], [7.73, 6.47, 8.79], [9.66, 4.77, 9.61], [9.66, 7.32, 10.52], [7.73, 5.61, 11.39], [7.73, 8.16, 12.08], [9.56, 6.45, 13.25], [7.63, 8.14, 14.48], [7.7, 5.59, 15.13], [9.62, 7.26, 16.01], [9.59, 4.75, 16.93], [7.65, 6.44, 17.73], [9.59, 8.16, 18.61], [9.58, 5.59, 19.5], [7.66, 7.29, 20.29], [7.67, 4.71, 21.21], [9.6, 6.43, 22.08], [7.68, 8.13, 22.89], [7.68, 5.57, 23.78], [9.62, 9.9, 2.75], [9.62, 12.46, 3.65], [11.55, 10.76, 4.46], [9.63, 9.04, 5.34], [9.64, 11.62, 6.25], [11.56, 9.91, 7.02], [11.57, 12.49, 7.94], [9.66, 10.77, 8.81], [11.57, 9.05, 9.61], [11.58, 11.65, 10.54], [9.65, 9.93, 11.44], [9.64, 12.5, 12.09], [11.56, 10.81, 13.37], [9.62, 12.42, 14.51], [9.58, 9.88, 15.15], [11.51, 11.57, 16.07], [11.51, 9.03, 16.92], [9.57, 10.73, 17.76], [11.51, 12.46, 18.61], [11.51, 9.88, 19.52], [9.6, 11.59, 20.3], [9.59, 9.01, 21.21], [11.52, 10.73, 22.08], [9.6, 12.43, 22.89], [9.61, 9.87, 23.78], [1.96, 1.31, 11.54]]}, "run_times": ["search for forms and paths on the learned potential PET-MAD, 26 runs (107 to 151 atoms): 2 to 2,182 s each on 8 vCPUs (AMD EPYC, Intel Xeon).", "search for forms and paths on the learned potential PET-MAD, 2 runs (149 to 151 atoms): 4,084 to 6,056 s each on 16 vCPUs (AMD EPYC).", "force constants on the learned potential PET-MAD, from which DFT's optimiser starts, 31 runs (149 to 151 atoms): 42 to 294 s each on 8 vCPUs (AMD EPYC, Intel Xeon).", "r²SCAN relaxations of forms, paths and saddles in the DFT code, 35 runs (149 to 151 atoms): 15 to 193 s each on one H100.", "r²SCAN single point, with a search for lower electronic states, in the DFT code, 30 runs (107 to 151 atoms): 45 to 99 s each on one H100.", "PBEsol stresses of the perfect crystal, for its lattice, in the DFT code (1 atoms): 5 s on 16 vCPUs (AMD EPYC).", "PBEsol single point, with a search for lower electronic states, in the DFT code, 11 runs (149 to 151 atoms): 23 to 42 s each on one H100.", "RPBE stresses of the perfect crystal, for its lattice, in the DFT code (1 atoms): 5 s on 16 vCPUs (AMD EPYC).", "RPBE single point, with a search for lower electronic states, in the DFT code, 11 runs (149 to 151 atoms): 26 to 42 s each on one H100.", "r²SCAN single point, with a search for lower electronic states, in the DFT code, 2 runs (108 to 150 atoms): 49 to 64 s each on one H200.", "PBEsol single point, with a search for lower electronic states, in the DFT code (150 atoms): 23 s on one H200.", "RPBE single point, with a search for lower electronic states, in the DFT code (150 atoms): 28 s on one H200.", "r²SCAN relaxations of forms, paths and saddles in the DFT code, 7 runs (107 to 108 atoms): 246 to 1,227 s each on 8 vCPUs (AMD EPYC, AMD EPYC 9755, Intel Xeon, Intel Xeon Platinum 8488C).", "PBEsol single point, with a search for lower electronic states, in the DFT code, 5 runs (107 to 108 atoms): 201 to 459 s each on 8 vCPUs (AMD EPYC, AMD EPYC 9755).", "RPBE single point, with a search for lower electronic states, in the DFT code, 5 runs (107 to 108 atoms): 217 to 468 s each on 8 vCPUs (AMD EPYC, AMD EPYC 9755, Intel Xeon)."]}